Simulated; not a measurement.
{"series": "Wet etching by HF₂⁻, with 3 further water molecules: A bond on an edge of a ten-atom cage cut from silicon and capped with H, as on a (100) face", "what_changes": "the centre's groups", "about": "These values are gathered from the members' own records, and the series may have further members that aren't given here. A pair of members is compared in the methods that have both. The methods disagree on it if two put it in opposite orders, each by more than any stated margin, and it's otherwise too close to tell if one is within that margin. Signs are counted likewise. A percentage is null where the mean size is within the margin. Agreement between methods doesn't show that they're right.", "quantities": [{"quantity": "the free-energy barrier at 25 °C, in kJ/mol, as the largest rise from the separate reactants, their complex or an intermediate", "methods_and_checks": ["Each cluster is a free molecule, whose name gives the bond that breaks after a dash, or as atoms 1 and 2 of its SMILES, and one step's rate isn't a film's etch rate. The functionals' values are def2-TZVPD single points by PySCF 2.15.1, in SMD water unless another continuum is named, on B3LYP-D4's structures, which a learned potential proposed, and with B3LYP-D4's vibrations. Any CCSD(T) is Psi4 1.11's DLPNO, with MP2's correction to the basis limit and ωB97M-V's solvation. The separate reactants are the cluster alone, and the etchant with its waters, each at 1 mol/L but for water, which is pure. Every method's barrier is along the path whose top is the lowest found by ωB97M-V, though it may start from a minimum beside that path, and every method's highest free energy is on that same path, which needn't be the lowest by the other methods. These calculations missed their check against measurements. ωB97M-V's barriers are 13 kJ/mol (17%) off on average for molecules in water, and order 49 of 53 clearly different pairs rightly, but its differences are about as far off as the measured ones are large. Against films' etch rates it's 27 kJ/mol (30%) off for Si, Ge and their compounds, and 44 (54%) too low for metals' oxides. It orders only 24 of 35 clear pairs of films rightly, and wrongly makes nitride faster than silica in dilute HF, and Ge slower than Si in H₂O₂."], "members": [{"member": "SiH₂–Si on an edge of a ten-atom cage cut from silicon and capped with H, as on a (100) face", "note": "Associative. Its record lists a doubt.", "ωB97M-V": 98.3, "PBE0-D3(BJ)": 109.3, "r²SCAN-D4": 100.3, "LC-ωPBE-D3(BJ)": 131.5, "ωB97M-V in C-PCM": 95.0}, {"member": "SiH(OH)–Si on an edge of a ten-atom cage cut from silicon and capped with H, as on a (100) face", "note": "Associative. Its record lists a doubt.", "ωB97M-V": 61.1, "PBE0-D3(BJ)": 67.8, "r²SCAN-D4": 57.5, "LC-ωPBE-D3(BJ)": 92.0, "ωB97M-V in C-PCM": 57.5}, {"member": "SiHF–Si on an edge of a ten-atom cage cut from silicon and capped with H, as on a (100) face", "note": "Associative. Its record lists a doubt.", "ωB97M-V": 69.8, "PBE0-D3(BJ)": 84.2, "r²SCAN-D4": 66.7, "LC-ωPBE-D3(BJ)": 100.4, "ωB97M-V in C-PCM": 70.0}, {"member": "Si(OH)₂–Si on an edge of a ten-atom cage cut from silicon and capped with H, as on a (100) face", "note": "Associative.", "ωB97M-V": 60.5, "PBE0-D3(BJ)": 60.5, "r²SCAN-D4": 47.2, "LC-ωPBE-D3(BJ)": 69.6, "ωB97M-V in C-PCM": 55.4}, {"member": "Si(OH)F–Si on an edge of a ten-atom cage cut from silicon and capped with H, as on a (100) face", "note": "Associative.", "ωB97M-V": 37.5, "PBE0-D3(BJ)": 44.8, "r²SCAN-D4": 34.2, "LC-ωPBE-D3(BJ)": 67.8, "ωB97M-V in C-PCM": 30.7}, {"member": "SiF₂–Si on an edge of a ten-atom cage cut from silicon and capped with H, as on a (100) face", "note": "Associative. Its record lists a doubt.", "ωB97M-V": 45.6, "PBE0-D3(BJ)": 59.7, "r²SCAN-D4": 47.1, "LC-ωPBE-D3(BJ)": 81.3, "ωB97M-V in C-PCM": 44.3}], "agreement": {"margin": 4.0, "all methods": {"on_each_member's_sign": {"agree": 6, "disagree": 0}, "on_each_pair's_order": {"agree": 12, "disagree": 1, "too_close_to_tell": 2}}, "PBE0-D3(BJ) against ωB97M-V": {"on_each_member's_sign": {"agree": 6, "disagree": 0}, "on_each_pair's_order": {"agree": 13, "disagree": 0, "too_close_to_tell": 2}, "mean_difference": 8.92, "mean_absolute_difference_as_percent_of_the_mean_size": 14.4, "mean_absolute_difference_in_changes_between_members_as_percent_of_their_mean_size": 26.0}, "r²SCAN-D4 against ωB97M-V": {"on_each_member's_sign": {"agree": 6, "disagree": 0}, "on_each_pair's_order": {"agree": 13, "disagree": 0, "too_close_to_tell": 2}, "mean_difference": -3.3, "mean_absolute_difference_as_percent_of_the_mean_size": 7.2, "mean_absolute_difference_in_changes_between_members_as_percent_of_their_mean_size": 24.4}, "LC-ωPBE-D3(BJ) against ωB97M-V": {"on_each_member's_sign": {"agree": 6, "disagree": 0}, "on_each_pair's_order": {"agree": 12, "disagree": 1, "too_close_to_tell": 2}, "mean_difference": 28.3, "mean_absolute_difference_as_percent_of_the_mean_size": 45.5, "mean_absolute_difference_in_changes_between_members_as_percent_of_their_mean_size": 37.6}, "ωB97M-V in C-PCM against ωB97M-V": {"on_each_member's_sign": {"agree": 6, "disagree": 0}, "on_each_pair's_order": {"agree": 14, "disagree": 0, "too_close_to_tell": 1}, "mean_difference": -3.32, "mean_absolute_difference_as_percent_of_the_mean_size": 5.4, "mean_absolute_difference_in_changes_between_members_as_percent_of_their_mean_size": 12.4}}}, {"quantity": "the path's highest free energy above the separate reactants at 25 °C, in kJ/mol", "methods_and_checks": ["Each cluster is a free molecule, whose name gives the bond that breaks after a dash, or as atoms 1 and 2 of its SMILES, and one step's rate isn't a film's etch rate. The functionals' values are def2-TZVPD single points by PySCF 2.15.1, in SMD water unless another continuum is named, on B3LYP-D4's structures, which a learned potential proposed, and with B3LYP-D4's vibrations. Any CCSD(T) is Psi4 1.11's DLPNO, with MP2's correction to the basis limit and ωB97M-V's solvation. The separate reactants are the cluster alone, and the etchant with its waters, each at 1 mol/L but for water, which is pure. Every method's barrier is along the path whose top is the lowest found by ωB97M-V, though it may start from a minimum beside that path, and every method's highest free energy is on that same path, which needn't be the lowest by the other methods. These calculations missed their check against measurements. ωB97M-V's barriers are 13 kJ/mol (17%) off on average for molecules in water, and order 49 of 53 clearly different pairs rightly, but its differences are about as far off as the measured ones are large. Against films' etch rates it's 27 kJ/mol (30%) off for Si, Ge and their compounds, and 44 (54%) too low for metals' oxides. It orders only 24 of 35 clear pairs of films rightly, and wrongly makes nitride faster than silica in dilute HF, and Ge slower than Si in H₂O₂."], "members": [{"member": "SiH₂–Si on an edge of a ten-atom cage cut from silicon and capped with H, as on a (100) face", "ωB97M-V": 98.3, "PBE0-D3(BJ)": 109.3, "r²SCAN-D4": 100.3, "LC-ωPBE-D3(BJ)": 131.5, "ωB97M-V in C-PCM": 95.0}, {"member": "SiH(OH)–Si on an edge of a ten-atom cage cut from silicon and capped with H, as on a (100) face", "ωB97M-V": 61.1, "PBE0-D3(BJ)": 67.8, "r²SCAN-D4": 57.5, "LC-ωPBE-D3(BJ)": 92.0, "ωB97M-V in C-PCM": 57.5}, {"member": "SiHF–Si on an edge of a ten-atom cage cut from silicon and capped with H, as on a (100) face", "ωB97M-V": 69.8, "PBE0-D3(BJ)": 84.2, "r²SCAN-D4": 66.7, "LC-ωPBE-D3(BJ)": 100.4, "ωB97M-V in C-PCM": 70.0}, {"member": "Si(OH)₂–Si on an edge of a ten-atom cage cut from silicon and capped with H, as on a (100) face", "ωB97M-V": 60.5, "PBE0-D3(BJ)": 60.5, "r²SCAN-D4": 47.2, "LC-ωPBE-D3(BJ)": 69.6, "ωB97M-V in C-PCM": 55.4}, {"member": "Si(OH)F–Si on an edge of a ten-atom cage cut from silicon and capped with H, as on a (100) face", "ωB97M-V": 37.5, "PBE0-D3(BJ)": 44.8, "r²SCAN-D4": 34.2, "LC-ωPBE-D3(BJ)": 67.8, "ωB97M-V in C-PCM": 30.7}, {"member": "SiF₂–Si on an edge of a ten-atom cage cut from silicon and capped with H, as on a (100) face", "ωB97M-V": 45.6, "PBE0-D3(BJ)": 59.7, "r²SCAN-D4": 47.1, "LC-ωPBE-D3(BJ)": 81.3, "ωB97M-V in C-PCM": 44.3}], "agreement": {"margin": 4.0, "all methods": {"on_each_member's_sign": {"agree": 6, "disagree": 0}, "on_each_pair's_order": {"agree": 12, "disagree": 1, "too_close_to_tell": 2}}, "PBE0-D3(BJ) against ωB97M-V": {"on_each_member's_sign": {"agree": 6, "disagree": 0}, "on_each_pair's_order": {"agree": 13, "disagree": 0, "too_close_to_tell": 2}, "mean_difference": 8.92, "mean_absolute_difference_as_percent_of_the_mean_size": 14.4, "mean_absolute_difference_in_changes_between_members_as_percent_of_their_mean_size": 26.0}, "r²SCAN-D4 against ωB97M-V": {"on_each_member's_sign": {"agree": 6, "disagree": 0}, "on_each_pair's_order": {"agree": 13, "disagree": 0, "too_close_to_tell": 2}, "mean_difference": -3.3, "mean_absolute_difference_as_percent_of_the_mean_size": 7.2, "mean_absolute_difference_in_changes_between_members_as_percent_of_their_mean_size": 24.4}, "LC-ωPBE-D3(BJ) against ωB97M-V": {"on_each_member's_sign": {"agree": 6, "disagree": 0}, "on_each_pair's_order": {"agree": 12, "disagree": 1, "too_close_to_tell": 2}, "mean_difference": 28.3, "mean_absolute_difference_as_percent_of_the_mean_size": 45.5, "mean_absolute_difference_in_changes_between_members_as_percent_of_their_mean_size": 37.6}, "ωB97M-V in C-PCM against ωB97M-V": {"on_each_member's_sign": {"agree": 6, "disagree": 0}, "on_each_pair's_order": {"agree": 14, "disagree": 0, "too_close_to_tell": 1}, "mean_difference": -3.32, "mean_absolute_difference_as_percent_of_the_mean_size": 5.4, "mean_absolute_difference_in_changes_between_members_as_percent_of_their_mean_size": 12.4}}}]}